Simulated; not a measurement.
{"what": "One Xe atom of 25 eV hits Si₀.₅Ge₀.₅(100)-(2×1), with one Cl on each dimer atom, along the normal, as an ion from a plasma would", "aimed_at": "point 1 of an evenly scattered sequence", "series": "Other records change one of the energy, the projectile, the angle, the aim and the surface.", "method": "Born–Oppenheimer dynamics on r²SCAN forces from plane-wave PAW DFT in VASP, at a cutoff of 400 eV, with the PAW files Si_GW, Ge_d, H_GW, Cl_h and Xe_GW, the Γ point, Gaussian smearing of 0.08 eV and no dipole correction. Our script moved the atoms by velocity Verlet, with a varying time step. The slab was relaxed in r²SCAN, to forces of 0.04 eV/Å, and starts at rest, with no thermal or zero-point motion. The Xe arrives as a neutral atom with 25 eV far from the surface, and stands for an ion that has been neutralised on its way in. The atoms at the slab's back are on weak springs, with friction and a mass of at least 16 daltons, so that they take up the shock as a deep solid would. Atoms over 6.3 Å to the side of the first contact have a weaker friction, which takes up what would have spread sideways, unless the projectile has touched them or they're off their sites. Spin-polarised states are tried as atoms come loose. They're also tried every 70 steps while a bond is broken. From 703 fs on, up to 32 more trials come every four steps while a recoil of B, C, N, O, S, Se, Mo or W that has been torn from its bonds has no moment, or has come back with a high spin (when a lower one is tried), and up to 20 of them every ten steps while a bond is broken and there's no spin. A torn recoil counts as loose. If a trial's state is lower, and the atom or group that gains the moment is loose, that gets the difference back as motion, having been pulled back by too high a state. Otherwise the difference is lost. Whatever comes clear of the slab is taken out of the cell, and its energy is corrected for the rest of its way by calculating it and the slab apart. The run ends 60 fs after the last atom had 1 eV or was on its way out, or at a limit of time or steps. It goes on for up to 510 fs after the hardest collision while a halogen, or a projectile heavier than He, is driven in and most of the energy is potential, since it may then rebound. This one reached its limit at 703 fs, and was continued while something was on its way out, for up to half as long again. If a bond has changed, an atom other than H is over 2 Å from its place, or the slab has gained or lost an atom, it's then relaxed with its back held, which is a sudden quench.", "surface": "The slab was cut from the bulk crystal, with 7 atomic layers and an H-capped back. The lowest 2 layers and their H are held. The alloy is one random arrangement, with each layer half Ge and every dimer Si–Ge, whereas Ge gathers at a real face. For this impact it was repeated sideways, to 2 times the area. The cell is Ge₅₆Si₅₆Cl₁₆H₃₂, over 245 Å², and 11.2 Å thick. Here only 64 atoms count as its back, and the rest are free.", "known_errors": "This is one trajectory, and no yield or mean. The first collision changes smoothly with the aim and the energy, but what leaves and what damage stays can change wholly with a shift of a few tenths of an Å, as a real surface's vibrations would bring. The surface is undamaged, where one under a plasma is soon disordered. The electrons stay in their ground state, so an ion's neutralisation energy and any heating of the electrons are left out. Along the part of its path that lies no more than 1 Å outside the slab, Lindhard and Scharff's formula puts the projectile's loss to them at 0.6 eV (3% of its energy), which is only a rough guide for so slow an atom. The usual cells' sizes and frictions were tested with the learned potential NEP89 and a ZBL repulsion, on 780 impacts of Ar at 25 to 75 eV on 13 surfaces, against cells of about 800 to 1,500 atoms, which for the amorphous ones were wider but no deeper. The projectile's fate was the same in 97%, and the energy that it kept differed by a mean 0.4% of the impact's. Where either cell lost an atom off its top, both lost as many in about 70%. The counts of broken bonds differed by 28% of their mean. This sort of impact hasn't been checked against measurements.", "doubts": ["Some of these results are doubtful; see the notes after them."], "depths": "Depths count down from the host's top, which is the highest atom of its own elements in the slab at rest, outside any loose molecule, and are negative above that. Bonds are judged by distance.", "first_atoms_near_the_line_of_flight_in_r²SCAN": [{"atom": "Cl", "depth_Å": -2.04, "off_the_line_by_Å": 0.53, "bonded_to": "1 Ge", "its_shortest_bond_Å": 2.17, "Bader_charge_e": -0.52}, {"atom": "Ge", "depth_Å": 0.01, "off_the_line_by_Å": 1.22, "bonded_to": "2 Ge, 1 Si and 1 Cl", "its_shortest_bond_Å": 2.17, "Bader_charge_e": 0.43}, {"atom": "Ge", "depth_Å": 1.21, "off_the_line_by_Å": 1.98, "bonded_to": "3 Ge and 1 Si", "its_shortest_bond_Å": 2.38, "Bader_charge_e": -0.12}, {"atom": "Si", "depth_Å": 3.93, "off_the_line_by_Å": 1.53, "bonded_to": "3 Ge and 1 Si", "its_shortest_bond_Å": 2.37, "Bader_charge_e": 0.27}], "outcome_in_r²SCAN": "The Xe is reflected, and keeps 1.99 eV (7.9% of its energy). Nothing else leaves within 715 fs. Once relaxed, atoms of the slab that have moved by over 1 Å: 1 Ge and 2 Cl (the deepest began level with the host's top). The furthest move is 5.56 Å. Bonds between its remaining atoms that are broken: 2 Ge–Ge, 1 Ge–Si and 1 Ge–Cl. New ones: 5 Ge–Ge, 2 Ge–Si and 1 Si–Cl (2.05 to 2.87 Å).", "the_trajectory_in_r²SCAN": {"fs": 715, "steps": 248, "the_projectile's_greatest_depth_Å": -1.03, "its_closest_approaches_Å": {"Cl": 2.03, "Ge": 2.8, "Si": 2.77}, "falls_to_a_lower_electronic_state": ["0.01 eV at 706 fs"], "what_came_clear": [{"what": "Xe", "through": "the top", "clear_after_fs": 715, "kinetic_energy_far_away_eV": 1.99, "degrees_from_the_normal": 13, "turned_by_degrees": 167, "cost_of_the_rest_of_its_way_when_taken_out_eV": 0.01}], "greatest_kinetic_energy_of_one_of_the_slab's_atoms_eV": {"Si": {"in_the_trajectory": 3.76, "from_a_head-on_collision_of_two_free_atoms": 14.52}, "Ge": {"in_the_trajectory": 12.34, "from_a_head-on_collision_of_two_free_atoms": 22.93}, "Cl": {"in_the_trajectory": 3.97, "from_a_head-on_collision_of_two_free_atoms": 16.74}}, "where_the_energy_is_at_the_end_eV": {"the_motion_of_all_that_left": 1.99, "the_motion_of_all_that_stayed": 4.55, "potential_energy": 9.58, "taken_up_by_friction": 9.03, "lost_in_changes_of_electronic_state": 0.01, "lost_by_the_total's_error": -0.17}, "some_steps": {"columns": ["fs", "the projectile's depth, Å", "its kinetic energy, eV", "its nearest atom, Å", "the slab's kinetic energy, eV", "the potential energy, eV"], "rows": [[1.3, -6.06, 25.02, "Cl 4.06", 0.0, -0.02], [11.6, -5.44, 24.99, "Cl 3.44", 0.0, 0.02], [22.3, -4.79, 24.45, "Cl 2.81", 0.01, 0.55], [33.4, -4.14, 21.23, "Cl 2.25", 0.37, 3.41], [46.2, -3.51, 11.72, "Cl 2.04", 4.26, 9.03], [67.8, -2.89, 3.94, "Cl 2.22", 14.37, 6.69], [97.4, -2.51, 3.01, "Cl 2.85", 11.56, 10.48], [255.9, -1.13, 0.43, "Si 2.83", 6.6, 15.5], [423.9, -1.73, 0.83, "Ge 2.94", 7.7, 11.67], [546.9, -3.4, 1.76, "Cl 3.41", 5.39, 11.01], [693.9, -5.81, 2.0, "Cl 4.22", 4.92, 9.42]]}}, "the_hardest_collision": {"about": "The step with the greatest force on the projectile, before anything had left. Its potential energy counts from the slab at rest and the projectile far away, and is a single point in each method on r²SCAN's structures. ", "fs": 46.2, "depth_Å": -3.51, "nearest_atom": "Cl", "distance_Å": 2.04, "r²SCAN_force_eV_per_Å": 19.9, "the_projectile's_kinetic_energy_eV": 11.72, "potential_energy_eV": {"r²SCAN": 9.03, "r²SCAN+rVV10": 8.86, "PBEsol": 8.34, "RPBE": 9.29}, "the_methods'_spread": "0.95 eV, which is 4% of the impact's energy"}, "afterwards": {"about": "The slab was relaxed in r²SCAN to forces of 0.03 eV/Å, which can leave a few tenths of an eV of strain. The lasting energy is that of this slab, and of each atom or group that was taken out, relaxed and at rest, over the untouched slab's and the free projectile's. The other methods' are single points on r²SCAN's structures. One k-point couples the damage to its periodic images, so each method's value includes +0.08 eV, by which a shifted 2×2 mesh changes r²SCAN's on the same structures.", "lasting_energy_eV (negative is downhill)": {"r²SCAN": 4.85, "r²SCAN+rVV10": 4.73, "PBEsol": 3.9, "RPBE": 4.39}, "methods_on_its_sign": "they agree", "starting_places_with_no_like_atom_within_1_Å": "1 Ge and 2 Cl", "the_furthest_moves_of_over_1_Å": ["Ge from -0.79 0.93 -0.01 to -3.00 0.43 -5.09", "Cl from -0.28 0.45 2.04 to -1.74 2.00 1.37", "Cl from -3.00 3.23 1.90 to -4.04 4.36 1.29"]}, "starting_structure": {"about": "36 atoms at and beneath the first contact, relaxed in r²SCAN. All places are in Cartesian Å, with x and y from the aim, and z from the host's top. The line of flight crosses x = y = 0 at z = 4.03.", "cell": [[11.067, 11.067, 0.0], [-11.067, 11.067, 0.0], [0.0, 0.0, 25.2]], "r²SCAN_gap_on_these_k-points_eV": 1.31, "atoms": ["Cl -0.28 0.45 2.04", "Cl 5.23 0.29 2.00", "Cl -5.83 0.29 2.00", "Cl -0.29 -5.15 1.97", "Cl 2.46 3.15 1.93", "Cl -3.05 -2.46 1.90", "Cl -3.00 3.23 1.90", "Cl 2.50 -2.33 1.85", "Si 2.00 3.64 0.00", "Ge -0.79 0.93 -0.01", "Si -2.51 2.70 -0.02", "Si -3.53 -1.95 -0.02", "Ge -5.28 -0.21 -0.04", "Ge 5.79 -0.21 -0.04", "Ge 0.26 5.39 -0.06", "Ge 0.26 -5.68 -0.06", "Si 2.99 -2.85 -0.07", "Ge -1.72 -0.98 -1.21", "Ge -4.33 1.70 -1.21", "Ge 3.81 4.57 -1.22", "Si 1.22 -3.83 -1.25", "Ge 1.10 1.83 -1.28", "Si -1.58 4.45 -1.30", "Si -4.45 -3.69 -1.30", "Si 3.95 -1.10 -1.32", "Ge -0.21 -2.40 -2.53", "Si 2.55 0.37 -2.58", "Si -0.27 3.15 -2.77", "Ge -3.01 0.38 -2.78", "Si 1.16 -0.99 -3.93", "Ge -1.65 -3.79 -3.99", "Si 3.88 1.73 -4.02", "Si -1.61 1.77 -4.08", "Ge 1.11 4.50 -4.16", "Ge -4.44 -1.01 -4.16", "Ge -0.22 0.35 -5.36"]}, "notes_on_the_results": {"doubts": ["The run reached its limit of time at 703 fs, and was stopped at 715, so more might yet have happened."]}, "run_times": ["r²SCAN relaxation in VASP (160 atoms): 1,441 s on 32 vCPUs (AMD EPYC).", "single points of a free atom or molecule in VASP, in several spin states (r²SCAN) (1 atoms): 139 s on 16 vCPUs (AMD EPYC).", "a leg of a r²SCAN trajectory in VASP, 5 runs (161 atoms): 5,484 to 7,484 s each on 32 vCPUs (AMD EPYC, Intel Xeon).", "single points in VASP (r²SCAN, r²SCAN+rVV10, PBEsol, RPBE), 3 runs (160 to 161 atoms): 435 to 756 s each on 32 vCPUs (AMD EPYC, Intel Xeon).", "single points of a free atom or molecule in VASP, in several spin states (r²SCAN, r²SCAN+rVV10, PBEsol, RPBE) (1 atoms): 111 s on 16 vCPUs (AMD EPYC).", "r²SCAN relaxation in VASP, after an impact (160 atoms): 9,201 s on 32 vCPUs (AMD EPYC).", "single point in VASP (r²SCAN), 2 runs (160 atoms): 994 to 1,074 s each on 32 vCPUs (AMD EPYC, Intel Xeon).", "r²SCAN single point in VASP, with Bader's charges by critic2 (160 atoms): 455 s on 32 vCPUs (AMD EPYC)."]}